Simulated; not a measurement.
{"reaction": "Mo(CH2CHCH2)Cp(CO)2 + HBr → MoCpBr(CO)2 + CH3CHCH2", "what": "Protolysis in the gas: the Br of HBr takes the place of CH2CHCH2 on Mo, and that leaves with its H.", "abbreviations": {"Cp": "cyclopentadienyl, C5H5", "CH2CHCH2": "allyl"}, "about": "One reaction of two uncharged molecules in the gas. The first is a precursor for atomic layer or chemical vapour deposition, a fragment of one or the product of its earlier exchanges, and the other a co-reactant, etchant, by-product or radical that it may meet. Such reactions run where doses overlap, and are only analogues of those on a surface. The reaction was listed by rule, so the same pair may react faster in another way, and its molecules may never have been made. Each is taken as a monomer, though some, such as BH3 and many of Al's, dimerise. Formulas show which atoms are joined, and no multiple bonds.", "method": {"program": "PySCF 2.15.1, in Gaussian basis sets with density fitting. Elements beyond Kr have scalar-relativistic core potentials, and lighter ones no relativity.", "search": "The learned potential OrbMol-v2 searched each molecule's shapes, conformers and spins. It sought the path from random guesses with the bonds half made, and by drawing the free molecules together, and followed each saddle down on both sides. Isomers of one complex are taken to interconvert freely.", "structures": "The lowest few forms of each molecule and the lowest path's saddles were relaxed in ωB97X-D3(BJ), in def2-TZVP with def2-SVP on C and H. So were that path's intermediates, and the reactants' complex and the deepest one where the potential binds them by over 34 kJ/mol, in one whole spin. That functional also gave the harmonic vibrations (by finite differences), the dipoles, the Mayer bond orders and the Hirshfeld charges, whose free atoms are spherical, spin-restricted Hartree–Fock ones.", "energies": "Single points on those structures in def2-TZVPD, with no counterpoise correction. ωB97M-V is the main method, and each molecule has the spin that is lowest in it. Open shells are unrestricted, and so is a singlet saddle, pair's complex or molecule with a partly filled d shell, where ωB97X-D3(BJ) finds that lower. Those states were tested for stability only in that functional, from which the others start. The d⁰ molecules of Cr, Ru and Os were tested too, unless a doubt says otherwise, but are taken as open shells only where all four functionals prefer that by 8 kJ/mol or more, since exact exchange favours it. Other singlet molecules are restricted and untested. r²SCAN has no exact exchange, and usually puts barriers too low. Spin–orbit coupling is left out, but for the levels of free O, OH and halogen atoms, which are from separate first-order PBE0 runs in our DFT code.", "thermal_terms": "Ideal gases at 1 bar, of rigid rotors with unscaled harmonic vibrations, each in one conformer. The entropy of modes under about 100 cm⁻¹ is damped by Grimme's formula. All the methods share these terms.", "rates": "Transition-state theory from the free reactants over each saddle, with Eckart's tunnelling. That is in series with their meeting, as hard spheres 5 Å across, and with the products' parting, by detailed balance with such a meeting (or for a single product, with its falling apart at kT/h). They're forward rates, in the limit of high pressure, with any complex in a steady state. An error of 10 kJ/mol changes one eightfold at 300 °C. The shared entropies' error can be tenfold too, and isn't in the spread."}, "known_errors": ["Against measurements on small molecules, ωB97M-V missed three of our five marks. Its reaction enthalpies are off by 7 kJ/mol on average (8%) in 27 cases with no transition metal, which passed, and by 20 (24%) in 14 with one, which missed. Its 16 rates of abstraction are off threefold on average, which passed. Its 12 other rates are off twentyfold, and their changes between like cases by 106%, which missed. The worst are its only two of transition metals: Ti(NMe2)4 with NH3 is ten million times too slow, for no known reason, and Fe(CO)4 with H2, which changes spin, 20,000 times too fast. Its 20 activation energies are off by 7 kJ/mol (42%), which missed. In that order CCSD(T), which lacks that Ti case, is off by 6%, 16%, elevenfold, eightfold and 21%. Four more cases have no calculated rate. Nearly all the rates are of silanes and germanes, and none is of Mo, W, Ru, Rh or Ir, nor of an exchange between centres, a silylation, an addition to an oxo or a transfer of O.", "In 47 random cases with a rate, most of them small, a separate search from other random starts gave one over ten times higher in 1 (2%), by 300,000 times, and over ten times lower in 2.", "DFT refines only the potential's lowest saddle for a stage, unless that fails. "], "molecules": {"Mo(CH2CHCH2)Cp(CO)2": {"spin": "singlet", "reacting_bonds": ["Mo–C 2.20 Å, order 0.59; summed over that group's 3 donor atoms, 1.98"], "charges_e": ["Mo +0.38"], "dipole_D": 3.95, "symmetry_number": 1}, "HBr": {"spin": "singlet", "reacting_bonds": ["H–Br 1.42 Å, order 0.99"], "dipole_D": 0.95, "symmetry_number": 1}, "MoCpBr(CO)2": {"spin": "singlet", "other_spins_over_it_kJ_mol": {"triplet": {"ωB97M-V": 5.5, "PW6B95-D3(BJ)": 12.3, "PBE0-D3(BJ)": 7.2, "r²SCAN-D4": 6.6}}, "reacting_bonds": ["Mo–Br 2.45 Å, order 1.01"], "charges_e": ["Mo +0.38"], "dipole_D": 5.05, "symmetry_number": 1}, "CH3CHCH2": {"spin": "singlet", "reacting_bonds": ["H–C 1.10 Å, order 0.96"], "dipole_D": 0.39, "symmetry_number": 1}}, "reaction_enthalpy_at_298_K_kJ_mol": {"ωB97M-V": 0.5, "PW6B95-D3(BJ)": 2.3, "PBE0-D3(BJ)": 10.8, "r²SCAN-D4": 6.0, "range": "10.3 kJ/mol, of values near zero", "signs": "too near zero to tell"}, "of_which_zero_point_kJ_mol": 5.4, "reaction_entropy_at_298_K_J_mol_K": 56.3, "ωB97M-V_reaction_free_energy_at_1_bar_kJ_mol": {"100 °C": -20.3, "200 °C": -25.3, "300 °C": -30.2, "400 °C": -34.8}, "paths": [{"whole_spin": "singlet", "tries": 224, "path": "The lowest found. A lower one may exist.", "stages": [{"imaginary_mode_cm-1": "957i", "enthalpy_over_the_free_reactants_at_298_K_kJ_mol": {"ωB97M-V": 57.7, "PW6B95-D3(BJ)": 55.9, "PBE0-D3(BJ)": 48.0, "r²SCAN-D4": 46.7, "range": "11.0 kJ/mol, 21% of their mean size", "signs": "agree"}, "of_which_zero_point_kJ_mol": 0.6, "entropy_at_298_K_J_mol_K": -146.6, "parting": ["Mo–C 2.17 Å, order 0.65; summed over that group's 3 donor atoms, 1.79", "H–Br 1.89 Å, order 0.45"], "forming": ["Mo–Br 3.76 Å, order 0.12", "H–C 1.36 Å, order 0.41"], "other_bonds_between_the_two": ["Mo–H 2.20 Å, order 0.17"], "charge_on_the_first_reactants_atoms_e": 0.41, "structure_Å": "Mo 0.00 0.00 0.00; C -0.73 2.20 0.52; H -1.33 2.70 -0.25; H -0.90 2.65 1.51; C 0.69 2.05 0.21; H 1.45 2.19 0.98; C 1.07 1.77 -1.12; H 2.13 1.66 -1.35; H 0.43 2.09 -1.94; C -0.05 -0.57 2.29; H -0.56 0.07 3.01; C 1.32 -0.50 1.89; H 2.07 0.18 2.30; C 1.53 -1.46 0.87; H 2.48 -1.68 0.38; C 0.29 -2.15 0.65; H 0.13 -2.98 -0.04; C -0.68 -1.60 1.53; H -1.73 -1.86 1.62; C -1.71 -0.17 -1.02; O -2.67 -0.33 -1.63; C 0.67 -0.50 -1.78; O 1.07 -0.83 -2.81; Br -3.23 0.81 1.74; H -1.60 1.23 0.87"}], "lowest_complexes_found": [{"what": "the products' complex", "enthalpy_over_the_free_reactants_at_298_K_kJ_mol": {"ωB97M-V": -87.9, "PW6B95-D3(BJ)": -86.3, "PBE0-D3(BJ)": -82.7, "r²SCAN-D4": -81.4, "range": "6.5 kJ/mol, 8% of their mean size", "signs": "agree"}, "entropy_at_298_K_J_mol_K": -143.1, "parting": ["Mo–C 2.27 Å, order 0.68; summed over that group's 3 donor atoms, 1.27", "H–Br 4.91 Å, order 0.00"], "forming": ["Mo–Br 2.63 Å, order 0.88", "H–C 1.10 Å, order 0.96"], "charge_on_the_first_reactants_atoms_e": 0.26}]}], "rates": {"°C": [100, 200, 300, 400], "log10_rate_constant_cm3_per_molecule_and_s": {"ωB97M-V": [-21.9, -20.2, -19.0, -18.1], "PW6B95-D3(BJ)": [-21.7, -20.0, -18.8, -18.0], "PBE0-D3(BJ)": [-20.6, -19.1, -18.1, -17.4], "r²SCAN-D4": [-20.4, -19.0, -18.0, -17.3], "range": [1.5, 1.2, 1.0, 0.8]}, "ωB97M-V_log10_chance_per_collision": [-12.4, -10.7, -9.5, -8.7], "ωB97M-V_limited_at_300_°C_by": "a saddle", "ωB97M-V_tunnelling_factor_at_the_highest_saddle": [1.9, 1.5, 1.3, 1.2]}, "run_times": ["search over shapes, conformers and spins, with the learned potential OrbMol-v2, 4 runs (2 to 23 atoms): 14 to 249 s each on 4 vCPUs (AMD EPYC).", "ωB97X-D3(BJ) relaxations and vibrations, and single points in four functionals, in PySCF, 2 runs (16 to 23 atoms): 2,942 to 9,382 s each on 8 vCPUs (AMD EPYC, Intel Xeon).", "ωB97X-D3(BJ) relaxations and vibrations, and single points in four functionals, in PySCF, 2 runs (2 to 9 atoms): 10 to 117 s each on 4 vCPUs (AMD EPYC).", "search for a reaction's path, with the learned potential OrbMol-v2, 2 runs (25 atoms): 1,014 to 2,258 s each on 16 vCPUs (AMD EPYC, Intel Xeon).", "ωB97X-D3(BJ) saddle search and vibrations, and single points in four functionals, in PySCF (25 atoms): 3,531 s on 16 vCPUs (AMD EPYC).", "ωB97X-D3(BJ) relaxation of a complex, its vibrations, and single points in four functionals, in PySCF (25 atoms): 4,443 s on 16 vCPUs (Intel Xeon)."]}